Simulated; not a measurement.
{"subject": "Diffusion of H as an interstitial along the coincidence interface of Si-terminated CoSi2(111) with two sheets of graphene", "series": ["Interstitials diffusing along the coincidence interface of Si-terminated CoSi2(111) with two sheets of graphene, in which the moving element changes", "Diffusion of H as an interstitial along interfaces of CoSi2 (fluorite), in which the liner or cap changes"], "method": "Plane-wave PAW r²SCAN+rVV10, at a cutoff of 510 eV, with no spin–orbit coupling, zero-point energy, tunnelling or entropy. The periodic cell has 192 sites and one defect, 11.3 Å from its images. Its size is fixed, as are the atoms at its second interface, 13.9 Å away through the CoSi2 and 6.7 Å on the other side. The sheets were kept from sliding as a whole. The perfect crystal's cell has 96 sites, and meshes that are about as dense. A learned potential proposed the defect's forms and the hops between them, some of several atoms at once, from 4.5 Å into the CoSi2, where heights are negative, to 1.0 Å beyond the interface. The guest wasn't tried on the sites of the C or inside that, where it may lie lower. An optimiser of ours then relaxed on r²SCAN+rVV10's forces the forms that might be lowest, and the forms and saddles of the lowest routes, aiming at 0.03 eV/Å, on 4 k-points and with a Gaussian smearing of 0.25 eV. Those runs had no spin. Hops in which atoms pass from site to site in a ring round the cell, or that take an antisite about half its width from the rest of the defect, were left out. Each relaxed hop was traced from end to end, in steps that move no atom by more than about 0.7 Å, so a short one may have no points but its ends and its top. No frequencies were calculated. Each energy is a single point on 27 k-points, with a search for lower electronic states, extrapolated from a smearing of 0.15 eV. There the program solves a few k-points and interpolates to the rest, and the search's trials take a coarser mesh. The other methods are such single points on r²SCAN+rVV10's deciding structures, on 27 k-points, scaled to their own volume of CoSi2: rev-vdW-DF2 (480 eV, lengths × 1.0081) and RPBE+D4 (480 eV, lengths × 0.994). Lengths, charges and moments are r²SCAN+rVV10's. A route is a chain of hops that carries H on without end, at least partly along the named direction, and its migration barrier is its highest point over that defect's lowest form. Each migration barrier counts from the lowest state in its own cell, so where the interface binds the mover it can have a higher one than the crystal and still carry more.", "known_errors": "In random cases without a gap, a second search, twice as hard and on another potential, changed the easiest direction's value by 0.03 eV on average (2% of the mean value), and by over 0.1 eV in 4 of 32, and the other direction's by 0.02 eV on average (1% of the mean value), and by over 0.1 eV in 3 of 32. In tests, mostly of metals' grain boundaries, a new search in a cell of about twice the area changed the easiest direction's value by 0.15 eV on average (8% of the mean value), and by over 0.1 eV in 7 of 12, and the other direction's by 0.13 eV on average (6% of the mean value), and by over 0.1 eV in 3 of 11. One ordered boundary or interface at 0 K isn't a real one, which is more disordered and has many routes. ", "lab_check": "This sort missed its lab check, of activation energies along wires' interfaces. Differences between liners or caps were off by 0.39 eV, or 128% of their measured size. Real liners and caps are often amorphous, and ours are crystals.", "clean_interface": {"method": "r²SCAN+rVV10", "surface_cells_of_wire_and_partner": [3, 7], "angle_between_their_shortest_lattice_vectors_deg": 10.9, "wire_strain_percent": 0, "partner_principal_strains_percent": [0.1, 0.1], "wire_thickness_A": 13.9, "partner_thickness_A": 6.7, "wire_atoms_in_a_full_layer": 27, "wire_atoms_added_at_the_interface": 0, "wires_outer_layers": [{"atoms": 27, "spacing_from_the_partners_first_layer_A": 4.1}], "pairs_across_the_interface": {"Co-C": {"shortest_A": 4.15}, "Si-C": {"shortest_A": 3.4}}, "a_layer_of_the_wire": "It has 3 planes, over which its values are means. The outermost plane is 3.41 Å from the partner's first layer.", "work_of_separation_J_m2": 0.4, "work_of_parting_one_layer_within_the_wire_J_m2": 3.67, "found_by": "learned potentials' searches over translations and the number of the wire's formula units, with the lowest forms relaxed in r²SCAN+rVV10. The orientation and termination were chosen, and the interface was kept sharp."}, "in_the_perfect_crystal": [{"defect": "H as an interstitial", "searched": {"PET-MAD": {"starts": 19, "forms": 1, "paths": 11}, "r²SCAN+rVV10": {"forms": 1, "paths": 1, "further_tops_looked_at": 2}}, "forms": [{"form": "A", "H": {"neighbours_A": {"Co": [1.45], "Si": [1.99, 1.99, 1.99, 1.99]}, "next_atom_beyond_those_A": 2.88, "Voronoi_volume_A3": 8.6, "Bader_charge_e": -0.3}, "over_the_lowest_form_eV": {"r²SCAN+rVV10": 0.0}}], "main_hops": [{"hop": 1, "between_forms": ["A", "A"], "atoms_that_move_A": [["H", 2.69]], "H_at_the_top": {"neighbours_A": {"Si": [1.63, 1.63], "Co": [1.64, 1.9]}, "next_atom_beyond_those_A": 2.79, "Voronoi_volume_A3": 9.1, "Bader_charge_e": -0.69}, "top_over_its_two_ends_eV": {"r²SCAN+rVV10": [0.22, 0.22]}, "top_over_the_lowest_form_eV": {"r²SCAN+rVV10": 0.22}}], "lowest_route_in_any_direction": {"hops_in_a_repeat": 2, "repeat_A": 3.75, "highest_hop": 1, "migration_barrier_eV": {"r²SCAN+rVV10": 0.22, "rev-vdW-DF2": 0.23, "RPBE+D4": 0.33}}}], "at_the_interface": [{"defect": "H as an interstitial", "searched": {"PET-MAD": {"starts": 68, "forms": 16, "paths": 70}, "r²SCAN+rVV10": {"forms": 6, "paths": 4, "further_tops_looked_at": 1}}, "forms": [{"form": "A", "H": {"height_A": -0.88, "neighbours_A": {"Co": [1.58], "Si": [1.72]}, "next_atom_beyond_those_A": 2.77, "Voronoi_volume_A3": 14.7, "Bader_charge_e": -0.45}, "over_the_lowest_form_eV": {"r²SCAN+rVV10": 0.0}}, {"form": "B", "H": {"height_A": -0.88, "neighbours_A": {"Co": [1.58], "Si": [1.73]}, "next_atom_beyond_those_A": 2.61, "Voronoi_volume_A3": 15.0, "Bader_charge_e": -0.44}, "over_the_lowest_form_eV": {"r²SCAN+rVV10": 0.01}}, {"form": "C", "H": {"height_A": -0.88, "neighbours_A": {"Co": [1.58], "Si": [1.73]}, "next_atom_beyond_those_A": 2.61, "Voronoi_volume_A3": 15.1, "Bader_charge_e": -0.44}, "over_the_lowest_form_eV": {"r²SCAN+rVV10": 0.01}}, {"form": "D", "H": {"height_A": -0.33, "neighbours_A": {"Si": [1.47]}, "next_atom_beyond_those_A": 2.52, "Voronoi_volume_A3": 17.7, "Bader_charge_e": -0.63}, "over_the_lowest_form_eV": {"r²SCAN+rVV10": 0.6}}, {"form": "E", "H": {"height_A": -0.34, "neighbours_A": {"Si": [1.48]}, "next_atom_beyond_those_A": 2.15, "Voronoi_volume_A3": 18.2, "Bader_charge_e": -0.62}, "over_the_lowest_form_eV": {"r²SCAN+rVV10": 0.65}}], "main_hops": [{"hop": 1, "between_forms": ["C", "B"], "atoms_that_move_A": [["H", 1.23]], "H_at_the_top": {"height_A": -0.86, "neighbours_A": {"Co": [1.52]}, "next_atom_beyond_those_A": 2.18, "Voronoi_volume_A3": 14.9, "Bader_charge_e": -0.2}, "top_over_its_two_ends_eV": {"r²SCAN+rVV10": [0.09, 0.09]}, "top_over_the_lowest_form_eV": {"r²SCAN+rVV10": 0.1}}, {"hop": 2, "between_forms": ["B", "D"], "atoms_that_move_A": [["H", 1.56]], "H_at_the_top": {"height_A": -0.38, "neighbours_A": {"Si": [1.48]}, "next_atom_beyond_those_A": 2.37, "Voronoi_volume_A3": 17.2, "Bader_charge_e": -0.62}, "top_over_its_two_ends_eV": {"r²SCAN+rVV10": [0.6, 0.01]}, "top_over_the_lowest_form_eV": {"r²SCAN+rVV10": 0.61}}, {"hop": 3, "between_forms": ["C", "E"], "atoms_that_move_A": [["H", 1.56]], "H_at_the_top": {"height_A": -0.38, "neighbours_A": {"Si": [1.48]}, "next_atom_beyond_those_A": 2.2, "Voronoi_volume_A3": 17.8, "Bader_charge_e": -0.61}, "top_over_its_two_ends_eV": {"r²SCAN+rVV10": [0.64, 0.01]}, "top_over_the_lowest_form_eV": {"r²SCAN+rVV10": 0.65}}], "lowest_route_along_[-101]": {"hops_in_a_repeat": 6, "repeat_A": {"[-101]": 5.63, "[1-21]": 3.25}, "highest_hop": 3, "migration_barrier_eV": {"r²SCAN+rVV10": 0.65, "rev-vdW-DF2": 0.55, "RPBE+D4": 0.7}}, "lowest_route_along_[1-21]": {"hops_in_a_repeat": 6, "repeat_A": {"[-101]": 5.63, "[1-21]": 3.25}, "highest_hop": 3, "migration_barrier_eV": {"r²SCAN+rVV10": 0.65, "rev-vdW-DF2": 0.55, "RPBE+D4": 0.7}}}], "result": {"in the perfect crystal": {"migration_barrier_eV": {"r²SCAN+rVV10": 0.22, "rev-vdW-DF2": 0.23, "RPBE+D4": 0.33}}, "along [-101]": {"migration_barrier_eV": {"r²SCAN+rVV10": 0.65, "rev-vdW-DF2": 0.55, "RPBE+D4": 0.7}}, "along [1-21]": {"migration_barrier_eV": {"r²SCAN+rVV10": 0.65, "rev-vdW-DF2": 0.55, "RPBE+D4": 0.7}}, "segregation_energy_eV_negative_if_bound": {"r²SCAN+rVV10": -1.4, "rev-vdW-DF2": -1.26, "RPBE+D4": -1.29}, "easiest_top_over_the_lowest_state_in_the_perfect_crystal_eV": {"r²SCAN+rVV10": -0.75, "rev-vdW-DF2": -0.71, "RPBE+D4": -0.59}, "easiest_direction_less_the_perfect_crystal_eV": {"r²SCAN+rVV10": 0.43, "rev-vdW-DF2": 0.32, "RPBE+D4": 0.36}, "agreement": "The methods agree on the sign. In r²SCAN+rVV10, rev-vdW-DF2 and RPBE+D4 the migration barrier is higher along the interface. They span 0.11 eV, or 26% of the largest.", "with_the_segregation_energy_counted": {"about": "That difference plus the segregation energy is the change in the activation energy of the flux that this defect carries, while it's dilute and in equilibrium with the perfect crystal. A strongly bound one soon fills its sites, and then gains less. Another defect may carry more.", "easiest_direction_less_the_perfect_crystal_eV": {"r²SCAN+rVV10": -0.97, "rev-vdW-DF2": -0.94, "RPBE+D4": -0.92}, "agreement": "The methods agree on the sign. In r²SCAN+rVV10, rev-vdW-DF2 and RPBE+D4 that flux has a lower activation energy along the interface. They span 0.05 eV, or 5% of the largest."}, "log10_rates": {"about": "The common logarithm of (kT/h) exp(−E/kT), per second, with that migration barrier as E. The prefactor is assumed, and entropies and correlation are left out, so it may be off by a few powers of ten. It's for a defect that is already there.", "at_100_C": {"easiest direction": {"r²SCAN+rVV10": 4.1, "rev-vdW-DF2": 5.5, "RPBE+D4": 3.4, "spread": 2.1}, "perfect crystal": {"r²SCAN+rVV10": 9.9, "rev-vdW-DF2": 9.8, "RPBE+D4": 8.4, "spread": 1.5}}, "at_400_C": {"easiest direction": {"r²SCAN+rVV10": 8.3, "rev-vdW-DF2": 9.0, "RPBE+D4": 7.9, "spread": 1.1}, "perfect crystal": {"r²SCAN+rVV10": 11.5, "rev-vdW-DF2": 11.4, "RPBE+D4": 10.7, "spread": 0.8}}}}, "structures": {"of": "H as an interstitial, at the interface, relaxed in r²SCAN+rVV10", "cell_A": [[5.6295, 9.7506, 0.0], [-11.259, 0.0, 0.0], [0.0, 0.0, 20.6422]], "interface_at_z_A": 10.32, "symbols": "Si Si Si Co Co Co Si Si Si C C C C C C C C C C C C C C Si Si Si Co Co Co Si Si Si C C C C C C C C C C C C C C Si Si Si Co Co Co Si Si Si C C C C C C C C C C C C C C Si Si Si Co Co Co Si Si Si Si Si Si Co Co Co Si Si Si Si Si Si Co Co Co Si Si Si C C C C C C C C C C C C C C Si Si Si Co Co Co Si Si Si Si Si Si Co Co Co Si Si Si Si Si Si Co Co Co Si Si Si C C C C C C C C C C C C C C Si Si Si Co Co Co Si Si Si Si Si Si Co Co Co Si Si Si Si Si Si Co Co Co Si Si Si C C C C C C C C C C C C C C H", "lowest_form_A": [[-3.5, 3.55, 18.77], [-5.38, 6.8, 18.77], [-1.63, 6.8, 18.77], [-5.38, 8.97, 19.42], [-1.63, 2.47, 19.42], [-3.5, 5.71, 19.42], [-5.38, 4.63, 20.19], [-1.63, 4.63, 20.19], [-3.5, 7.88, 20.19], [-1.63, 4.63, 15.36], [-1.89, 3.24, 15.36], [-4.04, 5.1, 15.36], [-4.31, 3.7, 15.36], [-3.24, 2.78, 15.37], [-3.5, 7.88, 15.37], [-0.82, 2.31, 15.36], [-1.09, 0.92, 15.36], [-0.02, 6.49, 15.36], [-0.29, 5.1, 15.36], [-4.84, 7.42, 15.37], [-5.11, 6.02, 15.36], [-2.43, 6.95, 15.37], [-2.7, 5.56, 15.36], [2.12, 0.3, 18.77], [0.25, 3.55, 18.77], [4.0, 3.55, 18.77], [0.25, 5.72, 19.42], [4.0, -0.78, 19.42], [2.13, 2.46, 19.42], [0.25, 1.38, 20.19], [4.0, 1.38, 20.19], [2.13, 4.63, 20.19], [4.0, 1.38, 15.36], [3.74, -0.01, 15.36], [1.59, 1.85, 15.36], [1.32, 0.45, 15.36], [2.39, -0.48, 15.37], [2.13, 4.63, 15.37], [4.81, -0.94, 15.36], [4.54, -2.33, 15.36], [5.61, 3.24, 15.36], [5.34, 1.85, 15.36], [0.79, 4.17, 15.37], [0.52, 2.78, 15.36], [3.2, 3.7, 15.37], [2.93, 2.31, 15.36], [2.12, 6.8, 18.77], [0.25, 10.05, 18.77], [4.0, 10.05, 18.77], [0.25, 12.22, 19.42], [4.0, 5.72, 19.42], [2.13, 8.96, 19.42], [0.25, 7.88, 20.19], [4.0, 7.88, 20.19], [2.13, 11.13, 20.19], [4.0, 7.88, 15.36], [3.74, 6.49, 15.36], [1.59, 8.35, 15.36], [1.32, 6.95, 15.36], [2.39, 6.02, 15.37], [2.13, 11.13, 15.37], [4.81, 5.56, 15.36], [4.54, 4.17, 15.36], [5.61, 9.74, 15.36], [5.34, 8.35, 15.36], [0.79, 10.67, 15.37], [0.52, 9.28, 15.36], [3.2, 10.2, 15.37], [2.93, 8.81, 15.36], [-1.63, 2.47, 1.07], [-3.5, 5.71, 1.07], [-5.38, 8.96, 1.07], [-3.5, 7.88, 1.84], [-5.38, 4.63, 1.85], [-1.63, 4.63, 1.84], [-3.5, 3.55, 2.58], [-5.38, 6.8, 2.58], [-1.63, 6.8, 2.58], [-5.39, 4.62, 4.15], [-1.63, 4.62, 4.15], [-3.51, 7.88, 4.15], [-1.64, 6.79, 4.88], [-3.51, 3.54, 4.88], [-5.39, 6.79, 4.88], [-1.63, 2.46, 5.65], [-3.51, 5.71, 5.65], [-5.39, 8.96, 5.66], [-3.52, 3.54, 7.18], [-5.39, 6.79, 7.18], [-1.64, 6.8, 7.18], [-5.38, 8.96, 7.94], [-1.64, 2.46, 7.94], [-3.51, 5.71, 7.93], [-5.38, 4.62, 8.58], [-1.65, 4.63, 8.59], [-3.51, 7.87, 8.58], [-1.63, 4.63, 12.0], [-2.97, 4.17, 12.0], [-4.04, 5.1, 12.01], [-5.38, 4.63, 12.01], [-3.24, 2.78, 12.01], [-4.58, 8.81, 12.01], [-0.82, 2.31, 12.02], [-2.16, 1.85, 12.01], [-0.02, 6.49, 12.01], [-1.36, 6.03, 12.01], [-4.84, 7.42, 12.01], [-0.56, 3.7, 12.01], [-2.43, 6.95, 12.01], [-3.77, 6.49, 12.01], [4.0, -0.79, 1.07], [2.13, 2.46, 1.07], [0.25, 5.71, 1.07], [2.13, 4.63, 1.84], [0.25, 1.38, 1.84], [4.0, 1.38, 1.84], [2.13, 0.3, 2.59], [0.25, 3.55, 2.58], [4.0, 3.55, 2.58], [0.24, 1.37, 4.15], [3.99, 1.37, 4.14], [2.12, 4.62, 4.15], [3.99, 3.54, 4.89], [2.12, 0.3, 4.89], [0.25, 3.54, 4.89], [4.0, -0.79, 5.65], [2.12, 2.46, 5.69], [0.24, 5.71, 5.65], [2.12, 0.29, 7.18], [0.25, 3.53, 7.19], [4.0, 3.54, 7.18], [0.24, 5.71, 7.94], [4.0, -0.78, 7.94], [2.12, 2.46, 8.03], [0.2, 1.36, 8.58], [4.03, 1.35, 8.6], [2.11, 4.66, 8.58], [4.0, 1.38, 12.01], [2.66, 0.92, 12.02], [1.59, 1.85, 12.02], [0.25, 1.38, 12.02], [2.39, -0.48, 12.02], [1.05, 5.56, 12.01], [4.81, -0.94, 12.02], [3.47, -1.4, 12.01], [5.61, 3.24, 12.01], [4.27, 2.78, 12.01], [0.78, 4.17, 12.01], [5.08, 0.45, 12.01], [3.2, 3.7, 12.01], [1.86, 3.24, 12.02], [4.0, 5.71, 1.07], [2.13, 8.96, 1.07], [0.25, 12.22, 1.07], [2.13, 11.13, 1.84], [0.25, 7.88, 1.84], [4.0, 7.88, 1.84], [2.13, 6.8, 2.57], [0.25, 10.05, 2.57], [4.0, 10.05, 2.57], [0.24, 7.87, 4.14], [3.99, 7.87, 4.14], [2.12, 11.12, 4.14], [4.0, 10.04, 4.87], [2.12, 6.79, 4.87], [0.24, 10.04, 4.87], [3.99, 5.71, 5.66], [2.12, 8.96, 5.64], [0.24, 12.2, 5.65], [2.12, 6.8, 7.17], [0.26, 10.03, 7.15], [3.99, 10.04, 7.17], [0.23, 12.2, 7.94], [3.99, 5.7, 7.94], [2.12, 8.95, 7.92], [0.24, 7.87, 8.59], [3.99, 7.87, 8.6], [2.12, 11.12, 8.59], [4.0, 7.88, 12.0], [2.66, 7.42, 12.01], [1.59, 8.35, 12.01], [0.25, 7.88, 12.02], [2.39, 6.03, 12.01], [1.05, 12.06, 12.01], [4.81, 5.56, 12.01], [3.47, 5.1, 12.01], [5.61, 9.74, 12.02], [4.27, 9.28, 12.01], [0.79, 10.67, 12.01], [5.08, 6.95, 12.01], [3.2, 10.2, 12.01], [1.86, 9.74, 12.01], [2.74, 2.1, 9.45]], "top_of_the_easiest_route_A": [[-3.5, 3.55, 18.77], [-5.38, 6.8, 18.77], [-1.63, 6.8, 18.77], [-5.38, 8.97, 19.42], [-1.63, 2.47, 19.42], [-3.5, 5.71, 19.42], [-5.38, 4.63, 20.19], [-1.63, 4.63, 20.19], [-3.5, 7.88, 20.19], [-1.63, 4.63, 15.36], [-1.89, 3.24, 15.36], [-4.04, 5.1, 15.36], [-4.31, 3.7, 15.36], [-3.24, 2.78, 15.37], [-3.5, 7.88, 15.37], [-0.82, 2.31, 15.36], [-1.09, 0.92, 15.36], [-0.02, 6.49, 15.36], [-0.29, 5.1, 15.36], [-4.84, 7.42, 15.37], [-5.11, 6.02, 15.36], [-2.43, 6.95, 15.37], [-2.7, 5.56, 15.36], [2.12, 0.3, 18.77], [0.25, 3.55, 18.77], [4.0, 3.55, 18.77], [0.25, 5.72, 19.42], [4.0, -0.78, 19.42], [2.13, 2.46, 19.42], [0.25, 1.38, 20.19], [4.0, 1.38, 20.19], [2.13, 4.63, 20.19], [4.0, 1.38, 15.36], [3.74, -0.01, 15.36], [1.59, 1.85, 15.36], [1.32, 0.45, 15.36], [2.39, -0.48, 15.37], [2.13, 4.63, 15.37], [4.81, -0.94, 15.36], [4.54, -2.33, 15.36], [5.61, 3.24, 15.36], [5.34, 1.85, 15.36], [0.79, 4.17, 15.37], [0.52, 2.78, 15.36], [3.2, 3.7, 15.37], [2.93, 2.31, 15.36], [2.12, 6.8, 18.77], [0.25, 10.05, 18.77], [4.0, 10.05, 18.77], [0.25, 12.22, 19.42], [4.0, 5.72, 19.42], [2.13, 8.96, 19.42], [0.25, 7.88, 20.19], [4.0, 7.88, 20.19], [2.13, 11.13, 20.19], [4.0, 7.88, 15.36], [3.74, 6.49, 15.36], [1.59, 8.35, 15.36], [1.32, 6.95, 15.36], [2.39, 6.02, 15.37], [2.13, 11.13, 15.37], [4.81, 5.56, 15.36], [4.54, 4.17, 15.36], [5.61, 9.74, 15.36], [5.34, 8.35, 15.36], [0.79, 10.67, 15.37], [0.52, 9.28, 15.36], [3.2, 10.2, 15.37], [2.93, 8.81, 15.36], [-1.62, 2.46, 1.06], [-3.5, 5.72, 1.07], [-5.38, 8.97, 1.06], [-3.5, 7.88, 1.84], [-5.38, 4.63, 1.83], [-1.62, 4.63, 1.85], [-3.5, 3.55, 2.56], [-5.38, 6.8, 2.56], [-1.63, 6.8, 2.58], [-5.39, 4.62, 4.13], [-1.64, 4.62, 4.14], [-3.51, 7.87, 4.14], [-1.64, 6.79, 4.89], [-3.52, 3.54, 4.86], [-5.39, 6.78, 4.86], [-1.65, 2.46, 5.62], [-3.52, 5.7, 5.64], [-5.39, 8.95, 5.62], [-3.54, 3.55, 7.16], [-5.39, 6.77, 7.15], [-1.64, 6.78, 7.18], [-5.38, 8.92, 7.88], [-1.68, 2.47, 7.88], [-3.52, 5.7, 7.92], [-5.4, 4.62, 8.59], [-1.66, 4.63, 8.56], [-3.52, 7.86, 8.56], [-1.63, 4.64, 12.03], [-2.97, 4.18, 12.03], [-4.04, 5.1, 12.02], [-5.38, 4.64, 12.02], [-3.24, 2.78, 12.03], [-4.58, 8.82, 12.05], [-0.83, 2.32, 12.1], [-2.17, 1.85, 12.06], [-0.02, 6.5, 12.01], [-1.36, 6.03, 12.01], [-4.85, 7.42, 12.03], [-0.56, 3.71, 12.06], [-2.44, 6.96, 12.01], [-3.78, 6.5, 12.02], [4.0, -0.79, 1.07], [2.12, 2.46, 1.06], [0.25, 5.71, 1.07], [2.12, 4.63, 1.84], [0.25, 1.38, 1.84], [4.0, 1.38, 1.84], [2.12, 0.3, 2.58], [0.25, 3.54, 2.59], [4.0, 3.55, 2.56], [0.24, 1.37, 4.13], [3.99, 1.37, 4.14], [2.11, 4.62, 4.14], [4.0, 3.54, 4.86], [2.12, 0.28, 4.89], [0.24, 3.54, 4.89], [4.0, -0.8, 5.65], [2.12, 2.46, 5.62], [0.24, 5.7, 5.66], [2.13, 0.28, 7.19], [0.24, 3.53, 7.2], [4.0, 3.54, 7.15], [0.24, 5.7, 7.95], [4.0, -0.8, 7.94], [2.14, 2.46, 7.88], [0.25, 1.36, 8.51], [3.99, 1.37, 8.57], [2.13, 4.61, 8.56], [4.0, 1.39, 12.02], [2.66, 0.92, 12.05], [1.59, 1.85, 12.09], [0.25, 1.39, 12.12], [2.39, -0.47, 12.04], [1.05, 5.57, 12.02], [4.8, -0.93, 12.01], [3.46, -1.4, 12.02], [5.61, 3.25, 12.02], [4.27, 2.78, 12.02], [0.78, 4.17, 12.04], [5.07, 0.46, 12.01], [3.19, 3.71, 12.03], [1.85, 3.24, 12.05], [4.0, 5.72, 1.07], [2.12, 8.96, 1.07], [0.25, 12.21, 1.07], [2.13, 11.13, 1.84], [0.25, 7.88, 1.84], [4.0, 7.88, 1.85], [2.12, 6.8, 2.58], [0.25, 10.04, 2.58], [4.0, 10.05, 2.59], [0.24, 7.87, 4.14], [3.99, 7.87, 4.14], [2.11, 11.12, 4.14], [3.99, 10.04, 4.89], [2.11, 6.79, 4.89], [0.24, 10.03, 4.89], [3.99, 5.7, 5.64], [2.11, 8.95, 5.66], [0.24, 12.2, 5.64], [2.12, 6.78, 7.19], [0.24, 10.04, 7.18], [4.0, 10.04, 7.2], [0.23, 12.21, 7.92], [4.0, 5.7, 7.93], [2.12, 8.95, 7.95], [0.24, 7.86, 8.58], [4.0, 7.86, 8.56], [2.09, 11.12, 8.55], [4.0, 7.89, 12.02], [2.66, 7.42, 12.01], [1.59, 8.35, 12.01], [0.25, 7.89, 12.01], [2.39, 6.03, 12.01], [1.05, 12.07, 12.02], [4.8, 5.57, 12.02], [3.46, 5.1, 12.02], [5.61, 9.75, 12.09], [4.27, 9.28, 12.05], [0.78, 10.68, 12.01], [5.07, 6.96, 12.02], [3.2, 10.21, 12.05], [1.86, 9.75, 12.02], [-0.07, 1.54, 9.94]]}, "run_times": ["r²SCAN+rVV10 stresses of the perfect crystal, for its lattice, in the DFT code (3 atoms): 8 s on 16 vCPUs (AMD EPYC).", "search for forms and paths on the learned potential PET-MAD (193 atoms): 1,826 s on 16 vCPUs (Intel Xeon).", "force constants on the learned potential PET-MAD, from which DFT's optimiser starts, 6 runs (193 atoms): 63 to 226 s each on 8 vCPUs (AMD EPYC, Intel Xeon).", "r²SCAN+rVV10 relaxations of forms, paths and saddles in the DFT code, 7 runs (193 atoms): 8 to 55 s each on one H100.", "search for forms and paths on the learned potential PET-MAD, 8 runs (97 to 193 atoms): 2 to 695 s each on 8 vCPUs (AMD EPYC, Intel Xeon).", "r²SCAN+rVV10 single point, with a search for lower electronic states, in the DFT code, 9 runs (192 to 193 atoms): 33 to 38 s each on one H100.", "rev-vdW-DF2 stresses of the perfect crystal, for its lattice, in the DFT code (3 atoms): 11 s on 16 vCPUs (AMD EPYC).", "rev-vdW-DF2 single point, with a search for lower electronic states, in the DFT code, 5 runs (192 to 193 atoms): 24 to 29 s each on one H100.", "RPBE+D4 stresses of the perfect crystal, for its lattice, in the DFT code (3 atoms): 8 s on 16 vCPUs (AMD EPYC).", "RPBE+D4 single point, with a search for lower electronic states, in the DFT code, 5 runs (192 to 193 atoms): 22 to 35 s each on one H100.", "r²SCAN+rVV10 relaxations of forms, paths and saddles in the DFT code, 2 runs (97 atoms): 362 to 966 s each on 8 vCPUs (AMD EPYC 9755).", "r²SCAN+rVV10 single point, with a search for lower electronic states, in the DFT code, 3 runs (96 to 97 atoms): 513 to 925 s each on 8 vCPUs (AMD EPYC, AMD EPYC 9755, Intel Xeon).", "rev-vdW-DF2 single point, with a search for lower electronic states, in the DFT code, 3 runs (96 to 97 atoms): 304 to 366 s each on 8 vCPUs (AMD EPYC 9755, Intel Xeon).", "RPBE+D4 single point, with a search for lower electronic states, in the DFT code, 3 runs (96 to 97 atoms): 240 to 326 s each on 8 vCPUs (AMD EPYC 9755)."]}